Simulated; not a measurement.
{"film": "amorphous In–Zn oxide (In:Zn = 5:1)", "defect": "one added F", "series": "Added F atoms in amorphous In–Zn oxide (In:Zn = 5:1), from site to site", "method": "Plane-wave PAW DFT in our DFT code, at the one k-point (¼, ¼, ¼) and at the film's own fixed lattice. r²SCAN found the structures, with the middle of a smooth cutoff at 330 eV in the searches and then at 540 eV. HSE06, DD-PBE0 and HISS are single points at those structures, at 510 eV. DD-PBE0 has 1/ε∞ = 0.244 of exact exchange, by the film's calculated ε∞, and HISS is a double range-separated hybrid. An even number of electrons was relaxed without spin, and then tested for a lower magnetic state in r²SCAN, but not in the hybrids. \"HSE06, relaxed\" is no single point, but has each structure converged again in HSE06. At each charge DFT relaxed starting structures about the site. Where a first round of those gave a form of the wanted sort, with an even number of electrons, a learned potential proposed more. The lowest form of that sort was taken, which needn't be the lowest in the cell. Where hops were searched, it then settled, step by step, into any lower minimum that it reaches with its charge kept, either over less than 0.2 eV or, if that minimum is no hop away, by a way no higher than its lowest hop. The film wasn't annealed about it. Only the ion F⁻ was searched, between the film's atoms or in the place of an O that it pushes out. The first starts lay within about 3.5 Å of the chosen O, and were followed wherever they relaxed to. A hop moves the defect by over 1.5 Å, or changes which anions are bonded to each other. It keeps its charge all the way, and in r²SCAN has a barrier back of at least 0.15 eV. Ways on which the charge leaves for a band weren't aimed at, and don't count. A move of under 2.5 Å counts only if the ion both loses a metal and gains one. Changing places with an O was hardly searched. A hop may only cross the void that it's in, and leaving that can take several times as much, so the lowest doesn't show how mobile it is. A hop's barrier is r²SCAN's highest saddle over the start, with no zero-point energy or correction for images. Where it has several, those within 0.1 eV of that one were tested too, and some lower ones, as where its prefactor is large. Its rate adds the waiting time over any of them that lengthens the wait by a quarter or more in some method. An untested one may still be the slowest. A rate is along that one way, and counts no time in any minimum but the start. A hop's end may fall further. A single hop may be undone, so these aren't the activation energies of diffusion. Climbing-image nudged elastic bands (NEBs) ran towards the likeliest neighbouring minima. A saddle was sought at each hump, and any that converged was relaxed down both sides, until saddles, or NEBs with no hump, joined the two ends, or a few rounds had run. The lowest hops found are given, with each sort of end in turn. Rates are from harmonic transition-state theory with quantum modes and no thermal expansion, times Skodje and Truhlar's tunnelling factor for a parabolic barrier. A prefactor is one saddle's rate divided by exp(−barrier/kT), so it includes the zero-point energy, which the barrier leaves out. Every method's rate has r²SCAN's prefactor, in which any other mode within 15 cm⁻¹ of zero counts as 15. The modes are the whole cell's, at the lower cutoff. Structures and charges are r²SCAN's. A way that was still unjoined after a few rounds of NEBs was dropped, unless those put it under every joined hop, in which case more were run. In, Ga and Zn count as bonded to O, F or N within 2.65, 2.35 and 2.5 Å, and to Cl within 0.35 more. Two anions are bonded within 2.1 Å, or 2.3 with Cl. A metal's count of O leaves out an added O₂. Its bond to O is broken or made if it passes that length by 0.15 Å on both sides.", "film's_making": "The film is modelled by 7 cubic, periodic and stoichiometric cells of 174 atoms, with no surface and no hydrogen of their own. A learned potential cooled each from a melt, at 30 K/ps from 1,900 to 700 K, at no pressure. Most compositions were cooled more slowly, but those like this one then tend to crystallise. 1 more of this film's cells was dropped for beginning to crystallise. r²SCAN relaxed the cells to zero pressure, though a cube keeps a shear stress of about 1 GPa, and aged them: it put a vacancy (neutral, and +2) or a proton at each O, or a hydride beside each metal atom, relaxed, undid that and relaxed again, and kept any form that was over 0.04 eV lower with no O–O or metal–metal bond. A wider search can still find lower ones. A sputtered or ALD film isn't made so, and its structure may differ.", "known_errors": "At 14 sites of seven such defects in two compositions, r²SCAN's search was repeated with about twice the starts and paths. Two, of F and Cl in an O's place, found lower starts and hadn't ended. Of the others' 14 lowest barriers, eight stayed within 0.05 eV, and six fell, by 3 to 23%, so a lower hop is often missed. Converged again in cells four times as large, in r²SCAN at the lower cutoff, 13 barriers moved by 0.06 eV (root mean square; 4% of their mean), and one of them by about 20%. Another, which moves 26 atoms, didn't converge there. At the same structures, 94 r²SCAN barriers, none of them O₂'s, differed in VASP by 0.05 eV (root mean square; 4% of their mean), and the oxide ion's by 9%. Against the RPA at the same structures, 131 barriers of F, Cl, N₂ and the oxide ion differed by 8% in r²SCAN, 4% in HSE06, 5% in DD-PBE0 and 14% in HISS (root mean squares, over their mean of 1.3 eV). These defects' prefactors weren't tested, and nor was the harmonic approximation.", "lab_check": "We know of no measured barrier or rate that is surely this defect's, so these values are unchecked.", "cell": {"atoms": "In60 Zn12 O102", "side_Å": 13.25, "film's_density_g/cm³": 6.63}, "site": "cell 4, site 76, an O that was chosen at random, apart from its cell's others", "charges": [{"charge": "−1", "start": {"it_is": "a fluoride ion", "its_anions": [{"atom": "F", "its_metals_(and_how_many_O_each_has)": "In at 2.21 Å (5 O), In at 2.32 Å (5 O), In at 2.36 Å (5 O)", "Bader_charge_e": -0.82}]}, "search": "21 relaxations at neighbouring places, 27 NEBs and 23 saddles, some of which may be the same", "hops": [{"hop": "F moves to another place", "its_move_Å": 4.42, "its_metals": {"kept": "none", "lost": "In3", "gained": "In3"}, "saddles_on_the_way": 2, "film's_change": {"furthest_move": "F by 4.42 Å", "move_over_0.5_Å": "1 F, 1 O and 1 In", "bonds_broken": "2 In–O"}, "saddle": {"its_unstable_mode_moves_most": "F", "its_anions": [{"atom": "F", "its_metals_(and_how_many_O_each_has)": "In at 2.21 Å (5 O), In at 2.39 Å (5 O)", "Bader_charge_e": -0.82}], "atoms_within_3.5_Å_of_the_moving_F_xyz": "F 0.00 0.00 0.00; In -2.17 0.39 0.11; In 2.00 -1.16 0.62; O 2.09 -0.78 -1.43; O 1.01 -0.46 2.41; O -1.34 2.29 0.79; O -1.77 -0.37 2.10; In -0.35 1.45 2.44; O -2.45 -1.45 -0.88; In 2.62 1.23 -1.34; In -0.47 -2.03 2.52; O 1.23 -2.91 1.49", "imaginary_wavenumber_cm⁻¹": 35}, "end": {"it_is": "a fluoride ion", "its_anions": [{"atom": "F", "its_metals_(and_how_many_O_each_has)": "In at 2.19 Å (4 O), In at 2.25 Å (5 O), In at 2.58 Å (5 O)", "Bader_charge_e": -0.8}]}, "end_over_the_start_eV": {"r²SCAN": 0.75, "HSE06": 0.66, "DD-PBE0": 0.67, "HISS": 0.63, "HSE06, relaxed": 0.65}, "barrier_eV": {"r²SCAN": 1.12, "HSE06": 1.05, "DD-PBE0": 1.06, "HISS": 1.07, "HSE06, relaxed": 1.06}, "barrier's_range_across_methods": {"eV": 0.06, "percent_of_their_mean": 6}, "zero-point_change_eV": -0.01, "other_saddles_that_slow_it": [{"over_r²SCAN's_highest_eV": {"r²SCAN": -0.23, "HSE06": -0.21, "DD-PBE0": -0.21, "HISS": -0.19}, "imaginary_wavenumber_cm⁻¹": 59, "zero-point_change_eV": 0.01, "prefactor_THz": {"100 °C": 2.2, "250 °C": 2.4, "400 °C": 2.4}}], "rates": {"100 °C": {"prefactor_THz": 43.0, "log10_of_the_rate_per_second": {"r²SCAN": -1.5, "HSE06": -0.6, "DD-PBE0": -0.7, "HISS": -0.8, "HSE06, relaxed": -0.7}, "range_in_decades": 0.9}, "250 °C": {"prefactor_THz": 46.0, "log10_of_the_rate_per_second": {"r²SCAN": 2.9, "HSE06": 3.4, "DD-PBE0": 3.4, "HISS": 3.3, "HSE06, relaxed": 3.3}, "range_in_decades": 0.6}, "400 °C": {"prefactor_THz": 48.0, "log10_of_the_rate_per_second": {"r²SCAN": 5.2, "HSE06": 5.6, "DD-PBE0": 5.6, "HISS": 5.5, "HSE06, relaxed": 5.5}, "range_in_decades": 0.4}}, "notes": ["Its rates count the other saddle given too, while the barrier and the prefactor beside them are those of r²SCAN's highest alone. A height over it is from single points at both saddles, as the search left them, with spin tested only at a narrow gap. Relaxed HSE06 takes HSE06's."]}, {"hop": "F moves to another place", "its_move_Å": 2.7, "its_metals": {"kept": "none", "lost": "In3", "gained": "In2"}, "saddles_on_the_way": 2, "film's_change": {"furthest_move": "F by 2.70 Å", "move_over_0.5_Å": "1 F and 3 O", "bonds_broken": "3 In–O", "bonds_made": "2 In–O"}, "saddle": {"its_unstable_mode_moves_most": "O", "its_anions": [{"atom": "F", "its_metals_(and_how_many_O_each_has)": "In at 2.23 Å (5 O), In at 2.31 Å (5 O)", "Bader_charge_e": -0.81}], "moving_O's_metals": "In at 1.99 Å (5 O), In at 2.07 Å (5 O)", "atoms_within_3.5_Å_of_the_moving_O_xyz": "O 0.00 0.00 0.00; In -0.41 -0.81 1.78; In 0.70 1.47 -1.27; O 1.05 -0.67 -2.23; In 2.07 -1.97 -0.98; O -1.14 2.20 -1.90; O 0.70 0.60 3.01; O 1.33 2.85 0.11; In -0.89 -1.07 -2.84; O -2.07 -2.10 1.22; F -1.06 2.57 1.57; O 0.93 -3.15 0.50; O -1.68 -2.60 -1.51; In -2.91 1.42 -1.26; In 1.58 2.30 2.09", "imaginary_wavenumber_cm⁻¹": 124}, "end": {"it_is": "a fluoride ion", "its_anions": [{"atom": "F", "its_metals_(and_how_many_O_each_has)": "In at 2.19 Å (5 O), In at 2.34 Å (5 O)", "Bader_charge_e": -0.81}]}, "end_over_the_start_eV": {"r²SCAN": 0.69, "HSE06": 0.69, "DD-PBE0": 0.69, "HISS": 0.71}, "barrier_eV": {"r²SCAN": 1.29, "HSE06": 1.24, "DD-PBE0": 1.24, "HISS": 1.23, "HSE06, relaxed": 1.23}, "barrier's_range_across_methods": {"eV": 0.06, "percent_of_their_mean": 5}, "zero-point_change_eV": 0.02, "rates": {"100 °C": {"prefactor_THz": 2.1, "log10_of_the_rate_per_second": {"r²SCAN": -5.1, "HSE06": -4.4, "DD-PBE0": -4.4, "HISS": -4.2, "HSE06, relaxed": -4.3}, "range_in_decades": 0.9}, "250 °C": {"prefactor_THz": 2.4, "log10_of_the_rate_per_second": {"r²SCAN": 0.0, "HSE06": 0.5, "DD-PBE0": 0.4, "HISS": 0.6, "HSE06, relaxed": 0.5}, "range_in_decades": 0.6}, "400 °C": {"prefactor_THz": 2.6, "log10_of_the_rate_per_second": {"r²SCAN": 2.8, "HSE06": 3.2, "DD-PBE0": 3.1, "HISS": 3.2, "HSE06, relaxed": 3.2}, "range_in_decades": 0.5}}, "notes": ["At the end, relaxing in HSE06 led to another structure, with a move of 0.7 Å, so that has no value."]}], "barriers_of_the_other_hops_that_were_found,_in_r²SCAN_at_the_lower_cutoff_eV": [1.45, 1.52, 1.91, 2.01, 2.12, 2.22]}], "note_on_the_runs": "A run of rough relaxations has up to four, with the time of all and the steps of the longest.", "run_times": ["rough r²SCAN relaxations of a search, in our DFT code, 6 runs (175 atoms): 110 to 1,457 s each on 4 vCPUs (AMD EPYC, AMD EPYC 9755, Intel Xeon).", "rough r²SCAN bands, with their saddles and descents, in our DFT code, 27 runs (175 atoms): 356 to 6,340 s each on 4 vCPUs (AMD EPYC, AMD EPYC 9755, Intel Xeon).", "r²SCAN saddle search and single point, in our DFT code, 2 runs (175 atoms): 304 to 384 s each on 8 vCPUs (AMD EPYC 9755, Intel Xeon).", "single points in HSE06, DD-PBE0, HISS, with the search for lower states, in our DFT code, 4 runs (175 atoms): 40 to 48 s each on one H100.", "HSE06 saddle search and single point, in our DFT code, 2 runs (175 atoms): 33 to 35 s each on one H100.", "r²SCAN relaxation and single point, in our DFT code, 2 runs (175 atoms): 216 to 249 s each on 8 vCPUs (AMD EPYC, Intel Xeon).", "HSE06 relaxation and single point, in our DFT code, 2 runs (175 atoms): 23 to 26 s each on one H100.", "the whole cell's rough r²SCAN force constants, by finite differences, in our DFT code, 4 runs (175 atoms): 232 to 303 s each on one H100.", "single points in r²SCAN, HSE06, DD-PBE0, HISS, with the search for lower states, in our DFT code, 2 runs (175 atoms): 53 to 70 s each on one H100."]}